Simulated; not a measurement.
{"property": "ideal tensile strength", "host": "NbN", "host_structure": "rock-salt", "load": "tension along [1 1 0]", "series": ["Ideal strengths of rock-salt NbN", "The ideal strength of rock-salt crystals in tension along [1 1 0]"], "definition": "The crystal is stretched along [1 1 0], which is z, with its atoms and the other five stresses relaxed. The x axis is along [0 0 1]. The ideal strength is the first peak of the true stress against the engineering strain, along a path that keeps the cell's periodicity and the symmetry that the load leaves. It is an upper bound for a crystal with no defects, and real ones usually fail far below it.", "method": "r²SCAN, PBEsol and RPBE each relaxed the crystal and followed its own path, in VASP 6.6.1 (a patched build), in a cell of 2 atoms with 6,859 k-points and Methfessel–Paxton smearing of 0.2 eV. All values are from plane waves to 600 eV and the PAW datasets Nb_sv_GW and N_GW_new. Stresses were corrected for the basis's Pulay stress. An optimiser of ours relaxed whatever the load's symmetry leaves free, until what was left should change the stress by about 1% or 0.02 GPa, though a point, even the peak, can be some 6% high where the crystal is about to give way. The highest point was then nudged, within that symmetry, and relaxed again more tightly. A fall of under 2% or 0.12 GPa isn't counted as a peak. The peak is the highest calculated point, so its strain can be off by half a step, and its stress can be about 2% low. The runs had no spin, and at the highest stress a start from parallel moments found no lower state. There is no spin–orbit coupling, zero-point motion or temperature.", "known_errors": "On the cases calculated so far, the main method missed its check against published measurements, most of them taken from abstracts or at second hand: the limit in tension should be at least the strength of the best whiskers, nanowires and sheets, and was 2.4 times that at the median of 31 axes. But it was over 10% below in 5, mostly fcc metals along [1 1 0], whose measurements are themselves doubtful. Over all, the order was right in 84% of the pairs whose measurements differ by over 30%. In a sample of cases, a finer k-mesh with less smearing moved most peaks by under 1%, but several metals' by up to 7%. Where a curve pauses, the mesh can also decide whether that pause counts as the first peak, and so change the value severalfold. Single points in a second code, our DFT code, on the same structures gave most peak stresses within 2%, and all over 1 GPa within 6%. A metal's first slope is less certain than its peak. ", "doubts": ["Some of these results are doubtful; see the notes after them."], "peak_stress_GPa": {"r2SCAN": 12.3, "PBEsol": 14.5, "RPBE": 12.3}, "agreement": "The methods span 2.2 GPa, or 17% of their mean size.", "strain_at_the_peak_percent": {"r2SCAN": 6.6, "PBEsol": 7.2, "RPBE": 6.9}, "how_the_path_ends": {"r2SCAN, PBEsol and RPBE": "The stress passes through a smooth peak."}, "earlier_instability": "Whether a distortion that the path forbids sets in earlier wasn't tested.", "peak_stress_over_modulus_under_this_load_r2SCAN": 0.055, "unstrained_crystal": {"space_group": "Fm-3m (225)", "conventional_cell_to_which_the_indices_refer": {"r2SCAN": {"a_ang": 4.411}, "PBEsol": {"a_ang": 4.381}, "RPBE": {"a_ang": 4.442}}, "modulus_under_this_load_from_the_elastic_constants_r2SCAN_GPa": 223, "the_same_from_a_parabola_through_the_path's_first_three_points_r2SCAN_GPa": 213, "structure_r2SCAN": {"cell_ang": [[2.206, -1.56, 1.56], [2.206, 1.56, 1.56], [0.0, 0.0, 3.119]], "atoms_ang": ["Nb 0.000 0.000 0.000", "N 2.206 0.000 3.119"]}}, "path_r2SCAN": {"columns": ["strain_percent", "stress_GPa", "energy_meV_per_atom", "volume_change_percent", "strain_along_x_percent", "strain_along_y_percent", "the_Nb–N_bond_that_stretches_most_ang"], "rows": ["0.0 | 0.0 | 0.0 | 0.0 | 0.0 | 0.0 | 2.206", "1.0 | 2.26 | 0.7 | 0.2 | -0.1 | -0.7 | 2.209", "2.5 | 6.09 | 4.8 | 0.7 | -0.2 | -1.6 | 2.216", "5.0 | 10.7 | 18.8 | 1.2 | -0.6 | -3.1 | 2.229", "6.2 | 12.3 | 28.1 | 1.4 | -0.8 | -3.8 | 2.235", "6.6 | 12.3 | 30.9 | 1.4 | -0.8 | -4.1 | 2.237", "6.9 | 12.3 | 33.0 | 1.5 | -0.9 | -4.3 | 2.238", "7.2 | 12.1 | 35.4 | 1.5 | -0.9 | -4.5 | 2.239", "7.5 | 11.5 | 37.7 | 1.4 | -0.9 | -4.8 | 2.24"]}, "path_PBEsol_strain_percent_and_stress_GPa": "0.0 0.02; 1.0 2.42; 2.5 6.56; 5.0 11.8; 6.2 13.9; 6.9 14.4; 7.2 14.5; 7.5 14.4; 7.8 14.0; 8.1 13.5; 8.8 12.5; 10.0 12.4", "path_RPBE_strain_percent_and_stress_GPa": "0.0 0.0; 1.0 2.17; 2.5 5.8; 5.0 10.3; 6.2 12.0; 6.9 12.3; 7.5 12.2; 10.0 10.2", "at_the_highest_stress_r2SCAN": {"space_group": "Immm (71)", "stresses_xx_yy_zz_yz_xz_xy_GPa_tension_positive": [-0.03, 0.0, 12.3, 0.0, 0.0, 0.0], "bonds_in_the_cell_with_their_lengths_unstrained_and_here_ang": ["4 Nb–N: 2.21 to 2.24", "2 Nb–N: 2.21 to 2.19"], "structure": {"cell_ang": [[2.188, -1.496, 1.663], [2.188, 1.496, 1.663], [0.0, 0.0, 3.325]], "atoms_ang": ["Nb 0.000 0.000 0.000", "N 2.188 0.000 3.325"]}}, "notes_on_the_results": {"doubts": ["In r²SCAN this structure is unstable, or nearly so, even with no load: its lowest phonon is 10.63i THz at q = (1, 0, 0), and its stiffness's least eigenvalue 65 GPa. So the values are those of a crystal that may distort only as far as its cell and symmetry allow."]}, "run_times": ["r²SCAN relaxation of the crystal, in VASP (2 atoms): 236 s on 16 vCPUs (AMD EPYC).", "r²SCAN relaxations along the path, in VASP (2 atoms): 761 s on 16 vCPUs (Intel Xeon).", "r²SCAN single point at the peak, and a trial of moments, in VASP (2 atoms): 224 s on 16 vCPUs (Intel Xeon).", "r²SCAN phonons and stiffness of the unstrained crystal, in VASP (32 atoms): 1,717 s on 32 vCPUs (AMD EPYC).", "PBEsol relaxation of the crystal, in VASP (2 atoms): 28 s on 16 vCPUs (Intel Xeon).", "PBEsol relaxations along the path, in VASP (2 atoms): 515 s on 16 vCPUs (AMD EPYC).", "RPBE relaxation of the crystal, in VASP (2 atoms): 28 s on 16 vCPUs (AMD EPYC).", "RPBE relaxations along the path, in VASP (2 atoms): 434 s on 16 vCPUs (AMD EPYC)."]}